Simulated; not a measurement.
{"series": "Local modes of N_O–Ta_Hf(0) across hosts", "what_changes": "the host", "about": "These values are gathered from the members' own records, and the series may have further members that aren't given here. A pair of members is compared in the methods that have both. The methods disagree on it if two put it in opposite orders, each by more than any stated margin, and it's otherwise too close to tell if one is within that margin. Signs are counted likewise. A percentage is null where the mean size is within the margin. Agreement between methods doesn't show that they're right.", "quantities": [{"quantity": "the harmonic wavenumber of the highest local vibrational mode of the defect's light atoms and their neighbours, in cm⁻¹", "methods_and_checks": ["Plane-wave PAW DFT in VASP, by finite displacements, in cells of 64 to 224 sites. Each method relaxes the defect itself, on one fixed lattice. A mode counts as local only outside the host's phonon bands, so a defect with none may still vibrate faster than one whose mode lies in a gap between them. Another method's value is for the mode that is highest in r²SCAN, though it may not be that method's own highest. It's r²SCAN's value times their ratio, which may be from a smaller cell or fewer k-points. A small v is a vacancy. For modes of heavier atoms, r²SCAN passed a check against 45 measured lines in semiconductors, with none in an oxide. It found no mode for one. Its harmonic values of the rest were 2.0% off on average and 9% at worst, and its changes between defects in one host were 8% off, with the right sign in 269 of the 270 that were over 3%. HSE06 was about 2% off, and PBEsol and RPBE 3 to 4% too low."], "members": [{"member": "Hf₀.₅Zr₀.₅O₂ in hafnia's polar orthorhombic form, with Hf and Zr in alternate (001) planes", "note": "In r²SCAN it lies 2% above the host's phonon bands, but so near them that the longest longitudinal optical waves, which the cell lacks, may reach it. The light atom with the largest share is N (50%), which is nearest to Ta at 1.98 Å and Zr at 2.12 Å.", "r²SCAN": 798.0, "HSE06": 806.0, "PBEsol": 774.0, "RPBE": 783.0}, {"member": "monoclinic HfO₂", "note": "In r²SCAN no such mode was found."}, {"member": "polar orthorhombic HfO₂", "note": "In r²SCAN it lies 2% above the host's phonon bands, but so near them that the longest longitudinal optical waves, which the cell lacks, may reach it. The light atom with the largest share is N (55%), which is nearest to Ta at 1.97 Å and Hf at 2.11 Å.", "r²SCAN": 804.0, "HSE06": 810.0, "PBEsol": 780.0, "RPBE": 789.0}], "agreement": {"margin": 10.0, "all methods": {"on_each_member's_sign": {"agree": 2, "disagree": 0}, "on_each_pair's_order": {"agree": 0, "disagree": 0, "too_close_to_tell": 1}}, "HSE06 against r²SCAN": {"on_each_member's_sign": {"agree": 2, "disagree": 0}, "on_each_pair's_order": {"agree": 0, "disagree": 0, "too_close_to_tell": 1}, "mean_difference": 7.0, "mean_absolute_difference_as_percent_of_the_mean_size": 0.9, "mean_absolute_difference_in_changes_between_members_as_percent_of_their_mean_size": null}, "PBEsol against r²SCAN": {"on_each_member's_sign": {"agree": 2, "disagree": 0}, "on_each_pair's_order": {"agree": 0, "disagree": 0, "too_close_to_tell": 1}, "mean_difference": -24.0, "mean_absolute_difference_as_percent_of_the_mean_size": 3.0, "mean_absolute_difference_in_changes_between_members_as_percent_of_their_mean_size": null}, "RPBE against r²SCAN": {"on_each_member's_sign": {"agree": 2, "disagree": 0}, "on_each_pair's_order": {"agree": 0, "disagree": 0, "too_close_to_tell": 1}, "mean_difference": -15.0, "mean_absolute_difference_as_percent_of_the_mean_size": 1.9, "mean_absolute_difference_in_changes_between_members_as_percent_of_their_mean_size": null}}}]}